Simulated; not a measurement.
{"formula": "Ca2Ag6Al3", "space_group": "R-3c", "property": "plasma frequency and Fermi velocity", "method": {"name": "r²SCAN", "program": "The DFT code and BoltzTraP2 26.3.1", "known_error": "In our tests on 28 metals, its plasma frequencies missed the measured ones by 13% in the median and were mostly too high, most of all in the magnets Fe and FeSn, at 1.7 and 2.6 times the measured."}, "notes": ["BoltzTraP2 interpolated the bands from 1024 irreducible k-points. The sums over the Fermi surface are at 300 K, without spin–orbit coupling. The plasma frequency is Drude's, unscreened. All electrons are taken to have one mean free path λ, which isn't calculated. Correlations that make electrons heavier are left out."], "structure": {"cell": {"a": 8.326, "c": 22.137}, "sites": [["Ca", "12c", 0, 0, 0.0911], ["Ag", "36f", 0.015, 0.3687, 0.3493], ["Al", "18e", 0.1932, 0, 0.25]], "relaxed_in": "r²SCAN", "starting_structure": "a guess, made by putting other elements into another crystal's structure, and relaxing or resizing it with learned potentials"}, "values": {"plasma_frequency_eV": 3.41, "rms_fermi_velocity_1e5_m_per_s": 5.01, "resistivity_times_mean_free_path_1e-16_ohm_m2": 22.9, "lowest_plasma_frequency_eV": 3.36, "highest_plasma_frequency_eV": 3.52, "resistivity_times_mean_free_path_along_best_axis_1e-16_ohm_m2": 21.5, "resistivity_times_mean_free_path_along_worst_axis_1e-16_ohm_m2": 23.7}, "ground_state": {"method": "r²SCAN", "program": "dft", "energy_above_hull_meV_per_atom": 0, "magnetic_order": "none"}, "notes_on_the_results": {"notes": ["The plasma frequency is 3.36 eV in the ab plane and 3.52 along c, with a root mean square of 3.41. On their own k-mesh, these sums have 0.36 states per eV and atom at the Fermi level.", "The resistivity times λ is 23.7 × 10⁻¹⁶ Ω m² in the ab plane and 21.5 along c, with a harmonic mean of 22.9."]}, "run_times": {"this_property": ["r²SCAN single point with band energies, 10 runs (22 atoms, 100 k-points): from 28 s (bands at 55 k-points) to 2.2 min (bands at 320 k-points) on 16 vCPUs (Intel Xeon), summing to 15 min.", "BoltzTraP2, band interpolation and Boltzmann transport, 5 runs (22 atoms, 7 bands): from 2 s (32 irreducible k-points) to 8 s (1,024 irreducible k-points) on 4 vCPUs (AMD EPYC), summing to 20 s.", "Together these used 4.0 vCPU-hours."]}}